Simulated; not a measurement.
{"formula": "LiCmCl4", "space_group": "I4_1/a", "property": "orbital make-up of the electronic states", "method": {"name": "r²SCAN, with Löwdin's projections of the states", "program": "our DFT code", "known_error": "In our tests on 61 crystals, our DFT code and VASP agreed within 0.05 eV on a centre and 1 point on a share nine times in ten, but another choice of orbitals often changes a share by 10 to 60% of itself, and typically moves a centre by 0.1 eV, or by 0.3 for an early metal's d and 0.7 for a metal's p."}, "notes": ["Our DFT code projects the states on free atoms' orbitals, made orthogonal by Löwdin's method, and our own script averages over energy, so counts and shares are approximate.", "A shell's centre is the mean energy of the middle 80% of its filled states, over all its element's atoms, and its marks are the means around their 10% and 90% points. Its count includes its share of the bonds, so a formally empty shell has one too.", "Energies are from the valence-band top, and states are counted down to −12 eV, or −17 for Cm 6d and Cl 3p. A shell may have gaps between its marks, so its centre is a mean and needn't be a level. Weight in a distant band can pull a mark far out, and the centre too.", "In reality the 5f states of Cm are much changed by spin–orbit coupling and by correlation, which are left out, so their figures are only a rough guide.", "The shares of the highest filled and the lowest empty state are means over any states that are degenerate with them. Those within 0.3 eV can differ, since a flatter band nearby can outweigh that state.", "The rest of the states lies in shells that aren't named, such as most elements' outer s, or in no orbital, as between the atoms. Most metals' empty p shells aren't projected on, so their neighbours' counts and shares take in part of that weight.", "The d shell of Cm is wide enough to take in part of the neighbours' states, so its weight in the filled states can be too high.", "The remaining notes are on the crystal's structure and ground state.", "Nearly all the compounds of Cm from which the hull is built are copies of like elements' compounds, so a missing competing phase is likelier than usual.", "The gap of a halide in r²SCAN is typically 25 to 35% too narrow, by our tests.", "With spin–orbit coupling a gap in r²SCAN is usually too narrow, so it needn't be nearer the real one than the gap without.", "r²SCAN can choose the wrong magnetic order, or give one to a crystal that really has none."], "caution": "The crystal's structure or ground state is in some doubt; see the notes after the results.", "values": {"filled_shells": {"Cm 6d": {"electrons_per_atom": 1.6, "centre_eV": null, "lower_mark_eV": null, "upper_mark_eV": -1.0}, "Cm 5f": {"electrons_per_atom": 7.1, "centre_eV": -1.46, "lower_mark_eV": -2.2, "upper_mark_eV": -0.7}, "Cl 3p": {"electrons_per_atom": 5.5, "centre_eV": -1.56, "lower_mark_eV": -2.9, "upper_mark_eV": -0.4}}, "shares_within_0.3_eV_of_the_valence_band_top_percent": {"Cl 3p": 89, "Cm 5f": 9, "Cm 6d": 1, "the rest": 1}, "shares_within_0.3_eV_of_the_conduction_band_bottom_percent": {"Cm 5f": 97, "Cl 3p": 2, "Cm 6d": 1, "the rest": 1}, "shares_of_the_highest_filled_state_percent": {"Cl 3p": 88, "Cm 5f": 11, "Cm 6d": 1}, "shares_of_the_lowest_empty_state_percent": {"Cm 5f": 98, "the rest": 1}, "other_spins_edge_below_the_valence_band_top_eV": 0.15, "other_spins_edge_above_the_conduction_band_bottom_eV": 1.23, "top_and_bottom_have_opposite_spins": true}, "structure": {"origin_choice": 2, "cell": {"a": 6.513, "c": 13.341}, "sites": [["Li", "4a", 0, 0.25, 0.125], ["Cm", "4b", 0, 0.25, 0.625], ["Cl", "16f", 0.1684, 0.0307, 0.795]], "relaxed_in": "r²SCAN", "starting_structure": "a guess, made by putting other elements into another crystal's structure, with its cell estimated from like compounds, by learned potentials and a fit to DFT's volumes"}, "ground_state": {"method": "r²SCAN", "program": "our DFT code", "energy_above_hull_meV_per_atom": 5, "magnetic_order": "ferromagnetic", "kind_of_order_is_decided_in_this_method": false}, "notes_on_the_results": {"notes": ["Part of Cm 6d lies far down, among the s bands, which pull its lower mark down to −13.7 eV, and can pull its centre too, which comes out at −4.29 eV, so neither is given as a value.", "The remaining notes are on the crystal's structure and ground state.", "The magnetic order is undecided, since the lowest states are too close to rank with confidence."]}, "run_times": {"this_property": ["Our DFT code, r²SCAN single point with density of states (12 atoms, 5×5×5 k-mesh, 10×10×10 k-mesh for the density of states, spin-polarised): 50 s on 16 vCPUs (Intel Xeon)."]}}